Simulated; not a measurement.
{"series": "Wet etching by HF₂⁻, with 2 further water molecules: Si–SiH₃, with H or SiH₃ on the centre", "what_changes": "the number of SiH₃ groups on the centre", "about": "These values are gathered from the members' own records, and the series may have further members that aren't given here. A pair of members is compared in the methods that have both. The methods disagree on it if two put it in opposite orders, each by more than any stated margin, and it's otherwise too close to tell if one is within that margin. Signs are counted likewise. A percentage is null where the mean size is within the margin. Agreement between methods doesn't show that they're right.", "quantities": [{"quantity": "the free-energy barrier at 25 °C, in kJ/mol, as the largest rise from the separate reactants, their complex or an intermediate", "methods_and_checks": ["Each cluster is a free molecule, whose name gives the bond that breaks after a dash, or as atoms 1 and 2 of its SMILES, and one step's rate isn't a film's etch rate. The functionals' values are def2-TZVPD single points by PySCF 2.15.1, in SMD water unless another continuum is named, on B3LYP-D4's structures, which a learned potential proposed, and with B3LYP-D4's vibrations. Any CCSD(T) is Psi4 1.11's DLPNO, with MP2's correction to the basis limit and ωB97M-V's solvation. The separate reactants are the cluster alone, and the etchant with its waters, each at 1 mol/L but for water, which is pure. Every method's barrier is along the path whose top is the lowest found by ωB97M-V, though it may start from a minimum beside that path, and every method's highest free energy is on that same path, which needn't be the lowest by the other methods. These calculations missed their check against measurements. ωB97M-V's barriers are 13 kJ/mol (17%) off on average for molecules in water, and order 49 of 53 clearly different pairs rightly, but its differences are about as far off as the measured ones are large. Against films' etch rates it's 27 kJ/mol (30%) off for Si, Ge and their compounds, and 44 (54%) too low for metals' oxides. It orders only 24 of 35 clear pairs of films rightly, and wrongly makes nitride faster than silica in dilute HF, and Ge slower than Si in H₂O₂."], "members": [{"member": "SiH₃–SiH₃", "note": "Associative.", "ωB97M-V": 101.7, "PBE0-D3(BJ)": 110.9, "LC-ωPBE-D3(BJ)": 125.3, "CCSD(T)": 118.5, "ωB97M-V in C-PCM": 102.4}, {"member": "SiH₂(SiH₃)–SiH₃", "note": "Associative.", "ωB97M-V": 105.5, "PBE0-D3(BJ)": 115.6, "r²SCAN-D4": 104.2, "LC-ωPBE-D3(BJ)": 126.2, "CCSD(T)": 124.3, "ωB97M-V in C-PCM": 105.3}, {"member": "SiH(SiH₃)₂–SiH₃", "note": "Associative.", "ωB97M-V": 112.6, "PBE0-D3(BJ)": 122.6, "r²SCAN-D4": 116.2, "LC-ωPBE-D3(BJ)": 131.5, "CCSD(T)": 129.9, "ωB97M-V in C-PCM": 116.7}]}, {"quantity": "the path's highest free energy above the separate reactants at 25 °C, in kJ/mol", "methods_and_checks": ["Each cluster is a free molecule, whose name gives the bond that breaks after a dash, or as atoms 1 and 2 of its SMILES, and one step's rate isn't a film's etch rate. The functionals' values are def2-TZVPD single points by PySCF 2.15.1, in SMD water unless another continuum is named, on B3LYP-D4's structures, which a learned potential proposed, and with B3LYP-D4's vibrations. Any CCSD(T) is Psi4 1.11's DLPNO, with MP2's correction to the basis limit and ωB97M-V's solvation. The separate reactants are the cluster alone, and the etchant with its waters, each at 1 mol/L but for water, which is pure. Every method's barrier is along the path whose top is the lowest found by ωB97M-V, though it may start from a minimum beside that path, and every method's highest free energy is on that same path, which needn't be the lowest by the other methods. These calculations missed their check against measurements. ωB97M-V's barriers are 13 kJ/mol (17%) off on average for molecules in water, and order 49 of 53 clearly different pairs rightly, but its differences are about as far off as the measured ones are large. Against films' etch rates it's 27 kJ/mol (30%) off for Si, Ge and their compounds, and 44 (54%) too low for metals' oxides. It orders only 24 of 35 clear pairs of films rightly, and wrongly makes nitride faster than silica in dilute HF, and Ge slower than Si in H₂O₂."], "members": [{"member": "SiH₃–SiH₃", "ωB97M-V": 101.7, "PBE0-D3(BJ)": 110.9, "LC-ωPBE-D3(BJ)": 125.3, "CCSD(T)": 118.5, "ωB97M-V in C-PCM": 102.4}, {"member": "SiH₂(SiH₃)–SiH₃", "ωB97M-V": 105.5, "PBE0-D3(BJ)": 115.6, "r²SCAN-D4": 104.2, "LC-ωPBE-D3(BJ)": 126.2, "CCSD(T)": 124.3, "ωB97M-V in C-PCM": 105.3}, {"member": "SiH(SiH₃)₂–SiH₃", "ωB97M-V": 112.6, "PBE0-D3(BJ)": 122.6, "r²SCAN-D4": 116.2, "LC-ωPBE-D3(BJ)": 131.5, "CCSD(T)": 129.9, "ωB97M-V in C-PCM": 116.7}]}]}